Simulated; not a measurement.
{"material": "Fm-3m NiO(100) on P-42₁m BaTe₃(001)", "family": "junctions of semiconductors and insulators", "design": {"substrate": "BaTe3", "film": "NiO", "fit": 1}, "method": "One abrupt interface between two stoichiometric slabs in vacuum, at 0 K, with the film strained to the substrate. Indices are on the axes of each space group's standard setting. Each crystal was relaxed beforehand in r²SCAN+rVV10 in VASP. The learned potential PET-MAD ranked its faces and endings, and with D3 chose the arrangement, and but for magnetic metals and some other magnets set the film's thinning and inner displacements and each slab's far face, which DFT holds as they are. r²SCAN+rVV10 in our DFT code (PAW, 480 eV, dipole correction) relaxed up to 6 Å on each side of the interface, and the same atoms of each slab alone, for up to three pairs of endings. The values are those of the pair with the highest work of separation less the cost of its two cuts, which is the potential's less what the bare slabs gain in DFT. Band edges are those of the unstrained bulk crystals in HSE06, plus any spin–orbit shift from r²SCAN in VASP, lined up by the atoms' potentials in each slab's middle, and followed to the interface along any field there.", "check_against_measurements": {"summary": "The valence offsets were compared with published measurements on 103 pairs, whatever face was measured, and the conduction offsets on 40, many of them derived from measured gaps. They were 0.91 and 0.93 eV off (root mean square). Half of the valence offsets were within 0.38 eV, but 19 missed by over 1 eV, and the worst by 3.9 eV. Sorted afterwards, those with a face that is said to be made neutral by a partly filled plane, or with a warning of a field, did no better than predicting no change, and those with a gap of over 6 eV were about 1.2 eV off. The work and the dipole are unchecked. About a fifth of the library was added after this comparison: most of its magnets, ordered alloys and semimetals, every crystal of over 24 atoms, and those with Pr, Nd or a noble gas.", "properties": {"valence offset": {"bar": "missed, with a mean error in a change of 0.92 eV, against a bar of 0.35 and 1.76 for predicting no change", "least_change_taken_as_resolved": "0.95 eV"}, "conduction offset": {"bar": "missed, with a mean error in a change of 0.70 eV, against a bar of 0.35 and 1.42 for predicting no change", "least_change_taken_as_resolved": "0.95 eV"}}}, "known_limit": "Our DFT code often warns that a k-mesh, which is shifted off Γ, lacks the crystal's symmetry. For 107 bulk crystals with that warning, the HSE06 gaps were within 0.1 eV of VASP's. Its effect on the slabs is untested.", "warnings": ["HSE06 can miss a magnet's gap by over 1 eV. It makes those of iron(III)'s and chromium(III)'s oxides too wide, and those of manganese(II)'s compounds too narrow.", "Nothing tests how far the two crystals would react in time, or whether this interface could be grown. Other faces, endings or oxygen contents can give very different values."], "caution": "Some of these results are doubtful; see the notes after them.", "substrate": {"formula": "BaTe3", "space_group": "P-42_1m", "lattice_lengths_A": [7.971, 7.971, 4.426], "face": "(001)", "cells_in_the_ending": 1, "outer_planes_before_relaxing": "Te₂, Te at 1.7 Å, Ba₂ at 2.2 Å, Te at 2.7 Å (the cut goes through a plane of Te₄, and leaves it partly filled, with Te₂)", "on_the_relaxed_bare_face": "each element's outermost atom lies at a depth of 0.0 Å for Te and 2.0 Å for Ba", "hse06_gap_eV": 1.38, "r2scan_rvv10_gap_without_spin_orbit_coupling_eV": 1.07, "spin_orbit_coupling_included": true, "bare_ionisation_energy_eV": 6.11, "bare_electron_affinity_eV": 4.73}, "film": {"formula": "NiO", "space_group": "Fm-3m", "lattice_lengths_A": [4.149, 4.149, 4.149], "face": "(100)", "cells_in_the_ending": 1, "outer_planes_before_relaxing": "Ni₂O₂, Ni₂O₂ at 2.1 Å", "on_the_relaxed_bare_face": "each element's outermost atom lies at a depth of 0.0 Å for O and 0.0 Å for Ni", "space_group_note": "The group is that without the spins. The cell was relaxed in a magnetic order of lower symmetry.", "note": "The lattice lengths are the unstrained crystal's, and the bare levels the strained film's.", "hse06_gap_eV": 4.63, "r2scan_rvv10_gap_without_spin_orbit_coupling_eV": 2.4, "spin_orbit_coupling_included": false, "bare_ionisation_energy_eV": 5.99, "bare_electron_affinity_eV": 1.36}, "fit": "4 cells of NiO(100) on 1 of BaTe₃(001), with [010] along [100], in 63.5 Å² and 184 atoms; the film is strained by −3.9% and −4.0% in the plane and +2.3% along its normal", "values": {"valence_offset_eV": -0.2, "conduction_offset_eV": 3.05, "work_of_separation_J_per_m2": 0.39, "shortest_distance_across_A": 2.96, "interface_dipole_eV": -0.32, "alignment": "straddling (type I), with the lower conduction edge in BaTe₃ and the higher valence edge in BaTe₃"}, "standard_errors": {}, "definitions": {"valence_offset_eV": "The film's valence edge less the substrate's.", "conduction_offset_eV": "The film's conduction edge less the substrate's.", "work_of_separation_J_per_m2": "The energy to part the interface into two relaxed slabs, with the film still strained.", "shortest_distance_across_A": "The shortest distance between an atom of the substrate and one of the film.", "interface_dipole_eV": "How far joining raises the film's levels against the substrate's, from where a common vacuum level puts them."}, "search": ["the learned potential PET-MAD, with D3's dispersion, relaxed 32 placings, and has a work of separation of 0.48 J/m² for this one", "BaTe₃ ends, before relaxing and in one cell of its face, in Te₂, Te at 1.7 Å, Ba₂ at 2.2 Å, Te at 2.7 Å (the cut goes through a plane of Te₄, and leaves it partly filled, with Te₂)", "NiO ends, before relaxing and in one cell of its face, in Ni₂O₂, Ni₂O₂ at 2.1 Å", "the potential has no spin, and was given Mg in place of Ni"], "other_endings": [], "bonding": "shortest distance across 2.96 Å (O–Te, the film's atom first); contacts within 1.17 times their covalent radii and 0.7 Å of both atoms' shortest: none", "magnetism": ["bulk NiO is antiferromagnetic, with 1.6 µB on Ni, which came lowest from 3 collinear starts in VASP's r²SCAN before it was relaxed, by 170 meV for each magnetic atom; longer and non-collinear orders weren't tried, and the real crystal's may differ", "in our DFT code's spheres, which differ from VASP's, its magnetic atoms nearest the interface have 1.5 µB on Ni, against 1.5 µB on Ni at the bare face; inside the slab they have 1.5 µB on Ni", "NiO's cells are counted as magnetic ones, and its slab's moments needn't cancel", "with spins started as in the bulk, the joined cell has 0.0 µB, and its parts 0.0"], "moments_of_the_structures_atoms_bohr_magnetons": [-0.0, -0.0, -0.0, -0.0, -0.0, -0.0, -0.0, -0.0, -0.0, -0.0, -0.0, -0.0, -0.0, -0.0, -0.0, -0.0, -0.0, -0.0, -0.0, -0.0, -0.0, -0.0, -0.0, -0.0, -0.0, -0.0, -0.0, -0.0, -0.0, -0.0, -0.0, 0.0, -0.0, -0.0, -0.0, 0.0, 0.0, -0.02, -0.02, 0.03, 1.52, 0.06, -1.52, -0.06, 1.54, -0.03, -1.54, 0.03, 1.53, -0.0, -1.53, 0.0, 1.53, -0.0, -1.53, 0.0, 1.53, -0.0, -1.53, 0.0, 1.53, -0.0, -1.53, 0.0, 1.53, -0.0, -1.53, 0.0, 1.53, 0.02, -1.53, -0.02, 1.5, -0.06, -1.52, 0.06, 1.52, 0.06, -1.52, -0.06, 1.54, -0.03, -1.54, 0.03, 1.53, -0.0, -1.53, 0.0, 1.53, -0.0, -1.53, 0.0, 1.53, -0.0, -1.53, 0.0, 1.53, 0.0, -1.53, -0.0, 1.53, -0.0, -1.53, 0.01, 1.53, 0.04, -1.53, -0.04, 1.52, -0.05, -1.5, 0.05, 1.52, 0.06, -1.52, -0.06, 1.54, -0.03, -1.54, 0.03, 1.53, -0.0, -1.53, 0.0, 1.53, -0.0, -1.53, 0.0, 1.53, -0.0, -1.53, 0.0, 1.53, 0.0, -1.53, -0.0, 1.53, -0.0, -1.53, 0.0, 1.53, 0.04, -1.53, -0.04, 1.52, -0.06, -1.5, 0.06, 1.52, 0.06, -1.52, -0.06, 1.54, -0.03, -1.54, 0.03, 1.53, -0.0, -1.53, 0.0, 1.53, -0.0, -1.53, 0.0, 1.53, -0.0, -1.53, 0.0, 1.53, -0.0, -1.53, 0.0, 1.53, -0.01, -1.53, 0.01, 1.53, 0.02, -1.52, -0.02, 1.5, -0.05, -1.52, 0.06], "structure": {"cell_A": [[7.971, 0.0, 0.0], [0.0, 7.971, 0.0], [0.0, 0.0, 56.0]], "symbols": "Te Te Te Ba Ba Te Te Te Te Te Te Ba Ba Te Te Te Te Te Te Ba Ba Te Te Te Te Te Te Ba Ba Te Te Te Te Te Te Ba Ba Te Te Te Ni O Ni O Ni O Ni O Ni O Ni O Ni O Ni O Ni O Ni O Ni O Ni O Ni O Ni O Ni O Ni O Ni O Ni O Ni O Ni O Ni O Ni O Ni O Ni O Ni O Ni O Ni O Ni O Ni O Ni O Ni O Ni O Ni O Ni O Ni O Ni O Ni O Ni O Ni O Ni O Ni O Ni O Ni O Ni O Ni O Ni O Ni O Ni O Ni O Ni O Ni O Ni O Ni O Ni O Ni O Ni O Ni O Ni O Ni O Ni O Ni O Ni O Ni O Ni O Ni O Ni O Ni O Ni O Ni O Ni O Ni O Ni O", "substrate_atoms": 40, "positions_from_the_learned_potential_A": [[1.58, 5.58, 6.98], [6.37, 2.4, 6.98], [7.96, 3.99, 8.63], [7.97, 0.02, 9.07], [3.98, 4.0, 9.07], [3.99, 0.01, 9.84], [2.31, 1.67, 11.33], [5.65, 6.31, 11.33], [1.64, 5.63, 11.37], [6.32, 2.35, 11.37], [0.0, 3.99, 13.0], [0.0, 0.0, 13.53], [3.99, 3.99, 13.53], [3.99, 0.0, 14.07], [2.38, 1.6, 15.73], [5.59, 6.37, 15.73], [1.6, 5.59, 15.76], [6.37, 2.38, 15.76], [0.0, 3.99, 17.42], [0.0, 0.0, 17.96], [3.99, 3.99, 17.96], [3.99, 0.0, 18.5], [2.38, 1.6, 20.16], [5.59, 6.37, 20.16], [1.6, 5.59, 20.19], [6.37, 2.38, 20.19], [0.0, 3.99, 21.85], [0.0, 0.0, 22.39], [3.99, 3.99, 22.39], [3.99, 0.0, 22.92], [2.35, 1.62, 24.6], [5.63, 6.31, 24.58], [1.67, 5.63, 24.67], [6.3, 2.29, 24.64], [0.0, 3.94, 26.17], [7.95, 7.95, 26.82], [4.0, 3.94, 26.82], [4.02, 7.92, 27.06], [2.5, 1.44, 28.91], [5.52, 6.39, 28.91], [4.01, 5.81, 49.01], [0.02, 7.8, 49.02], [2.01, 7.8, 49.01], [2.01, 5.81, 49.02], [0.02, 7.8, 46.86], [2.01, 7.8, 46.84], [2.01, 5.81, 46.86], [4.01, 5.81, 46.84], [2.01, 7.8, 44.71], [2.01, 5.81, 44.69], [4.01, 5.81, 44.71], [0.02, 7.8, 44.69], [2.01, 5.81, 42.55], [4.01, 5.81, 42.55], [0.02, 7.81, 42.55], [2.01, 7.81, 42.55], [4.01, 5.81, 40.43], [0.03, 7.8, 40.43], [2.02, 7.8, 40.43], [2.02, 5.81, 40.43], [0.03, 7.8, 38.31], [2.02, 7.8, 38.31], [2.02, 5.81, 38.31], [4.01, 5.81, 38.31], [2.02, 7.8, 36.13], [2.02, 5.81, 36.19], [4.01, 5.81, 36.13], [0.03, 7.8, 36.18], [2.03, 5.82, 33.97], [4.01, 5.8, 34.04], [0.02, 7.8, 33.97], [2.01, 7.8, 34.04], [0.02, 1.82, 31.85], [0.02, 7.8, 31.83], [2.02, 7.81, 31.76], [2.02, 5.81, 31.83], [2.01, 3.82, 49.01], [6.0, 5.81, 49.02], [0.02, 5.81, 49.01], [0.02, 3.82, 49.02], [6.0, 5.81, 46.86], [0.02, 5.81, 46.84], [0.02, 3.82, 46.86], [2.01, 3.82, 46.84], [0.02, 5.81, 44.71], [0.02, 3.82, 44.69], [2.01, 3.82, 44.71], [6.0, 5.81, 44.69], [0.02, 3.82, 42.55], [2.01, 3.82, 42.55], [6.0, 5.81, 42.55], [0.02, 5.81, 42.55], [2.02, 3.82, 40.43], [6.0, 5.81, 40.43], [0.03, 5.81, 40.43], [0.03, 3.82, 40.43], [6.01, 5.81, 38.31], [0.03, 5.81, 38.31], [0.03, 3.81, 38.31], [2.02, 3.81, 38.31], [0.03, 5.81, 36.13], [0.03, 3.81, 36.18], [2.02, 3.82, 36.14], [6.01, 5.8, 36.18], [0.03, 3.81, 33.99], [2.02, 3.82, 34.03], [6.0, 5.81, 33.98], [0.03, 5.81, 34.02], [5.99, 7.79, 31.73], [6.02, 5.79, 31.91], [0.03, 5.81, 31.84], [0.02, 3.82, 31.84], [0.02, 1.82, 49.01], [4.01, 3.82, 49.02], [6.0, 3.82, 49.01], [6.0, 1.82, 49.02], [4.01, 3.82, 46.86], [6.0, 3.82, 46.84], [6.0, 1.82, 46.86], [0.02, 1.82, 46.84], [6.0, 3.82, 44.71], [6.0, 1.83, 44.69], [0.02, 1.83, 44.71], [4.01, 3.82, 44.69], [6.0, 1.83, 42.55], [0.02, 1.83, 42.55], [4.01, 3.82, 42.55], [6.0, 3.82, 42.55], [0.03, 1.82, 40.43], [4.01, 3.82, 40.43], [6.0, 3.82, 40.43], [6.0, 1.82, 40.43], [4.01, 3.81, 38.31], [6.01, 3.81, 38.31], [6.01, 1.82, 38.31], [0.03, 1.82, 38.31], [6.0, 3.81, 36.13], [6.01, 1.82, 36.19], [0.03, 1.82, 36.14], [4.01, 3.81, 36.18], [5.99, 1.81, 33.97], [0.02, 1.82, 34.03], [4.01, 3.81, 33.97], [6.01, 3.81, 34.02], [4.02, 5.81, 31.75], [4.01, 3.82, 31.83], [6.0, 3.81, 31.85], [6.0, 1.82, 31.82], [6.0, 7.8, 49.01], [2.01, 1.82, 49.02], [4.01, 1.82, 49.01], [4.01, 7.8, 49.02], [2.01, 1.82, 46.86], [4.01, 1.82, 46.84], [4.01, 7.8, 46.86], [6.0, 7.8, 46.84], [4.01, 1.83, 44.71], [4.01, 7.8, 44.69], [6.0, 7.8, 44.71], [2.01, 1.83, 44.69], [4.01, 7.81, 42.55], [6.0, 7.81, 42.55], [2.01, 1.83, 42.55], [4.01, 1.83, 42.55], [6.0, 7.8, 40.43], [2.02, 1.82, 40.43], [4.01, 1.82, 40.43], [4.01, 7.8, 40.43], [2.02, 1.82, 38.31], [4.01, 1.82, 38.31], [4.01, 7.8, 38.31], [6.01, 7.8, 38.31], [4.01, 1.82, 36.13], [4.01, 7.8, 36.19], [6.0, 7.8, 36.13], [2.02, 1.82, 36.18], [4.01, 7.8, 33.96], [6.01, 7.8, 34.04], [2.02, 1.82, 33.98], [4.01, 1.83, 34.04], [2.02, 3.82, 31.84], [2.0, 1.84, 31.93], [4.0, 1.82, 31.74], [4.01, 7.8, 31.9]], "relaxed_positions_A": [[1.58, 5.58, 6.98], [6.37, 2.4, 6.98], [7.96, 3.99, 8.63], [7.97, 0.02, 9.07], [3.98, 4.0, 9.07], [3.99, 0.01, 9.84], [2.31, 1.67, 11.33], [5.65, 6.31, 11.33], [1.64, 5.63, 11.37], [6.32, 2.35, 11.37], [0.0, 3.99, 13.0], [0.0, 0.0, 13.53], [3.99, 3.99, 13.53], [3.99, 0.0, 14.07], [2.38, 1.6, 15.73], [5.59, 6.37, 15.73], [1.6, 5.59, 15.76], [6.37, 2.38, 15.76], [0.0, 3.99, 17.42], [0.0, 0.0, 17.96], [3.99, 3.99, 17.96], [3.99, 0.0, 18.5], [2.38, 1.6, 20.16], [5.59, 6.37, 20.16], [1.6, 5.59, 20.19], [6.37, 2.38, 20.19], [0.0, 3.99, 21.85], [0.0, 0.0, 22.39], [3.99, 3.99, 22.39], [3.99, 0.0, 22.92], [2.37, 1.61, 24.58], [5.61, 6.33, 24.55], [1.65, 5.63, 24.71], [6.32, 2.32, 24.69], [0.01, 3.96, 26.22], [7.97, 7.96, 26.94], [3.99, 3.96, 26.94], [4.03, 7.93, 27.23], [2.52, 1.45, 29.05], [5.52, 6.41, 29.05], [3.99, 5.82, 48.93], [0.01, 7.81, 48.94], [2.0, 7.81, 48.93], [2.0, 5.82, 48.94], [0.01, 7.82, 46.78], [2.0, 7.82, 46.76], [2.0, 5.82, 46.78], [3.99, 5.82, 46.76], [2.0, 7.82, 44.63], [2.0, 5.82, 44.61], [3.99, 5.82, 44.63], [0.01, 7.82, 44.61], [2.0, 5.83, 42.47], [3.99, 5.83, 42.47], [0.01, 7.82, 42.47], [2.0, 7.82, 42.47], [4.0, 5.82, 40.35], [0.01, 7.81, 40.35], [2.0, 7.81, 40.35], [2.0, 5.82, 40.35], [0.01, 7.81, 38.23], [2.01, 7.81, 38.23], [2.01, 5.82, 38.23], [4.0, 5.82, 38.23], [2.01, 7.8, 36.1], [2.01, 5.81, 36.11], [4.0, 5.81, 36.1], [0.02, 7.81, 36.11], [2.02, 5.82, 33.95], [4.01, 5.81, 33.97], [0.02, 7.8, 33.95], [2.01, 7.8, 33.97], [0.02, 1.81, 31.88], [0.03, 7.79, 31.86], [2.03, 7.81, 31.82], [2.03, 5.81, 31.84], [2.0, 3.83, 48.93], [5.98, 5.82, 48.94], [0.01, 5.82, 48.93], [0.01, 3.83, 48.94], [5.98, 5.82, 46.78], [0.01, 5.82, 46.76], [0.01, 3.83, 46.78], [2.0, 3.83, 46.76], [0.01, 5.82, 44.63], [0.01, 3.83, 44.61], [2.0, 3.83, 44.63], [5.98, 5.82, 44.61], [0.01, 3.83, 42.47], [2.0, 3.83, 42.47], [5.98, 5.83, 42.47], [0.01, 5.83, 42.47], [2.0, 3.83, 40.35], [5.99, 5.82, 40.35], [0.01, 5.82, 40.35], [0.01, 3.83, 40.35], [5.99, 5.82, 38.23], [0.01, 5.82, 38.23], [0.01, 3.83, 38.23], [2.01, 3.83, 38.23], [0.02, 5.81, 36.1], [0.02, 3.82, 36.11], [2.01, 3.82, 36.1], [6.0, 5.81, 36.11], [0.02, 3.82, 33.97], [2.01, 3.82, 33.98], [6.0, 5.81, 33.98], [0.03, 5.81, 33.98], [6.0, 7.78, 31.8], [6.03, 5.78, 31.93], [0.04, 5.8, 31.88], [0.03, 3.81, 31.86], [0.01, 1.84, 48.93], [3.99, 3.83, 48.94], [5.98, 3.83, 48.93], [5.98, 1.84, 48.94], [3.99, 3.83, 46.78], [5.98, 3.83, 46.76], [5.98, 1.84, 46.78], [0.01, 1.84, 46.76], [5.98, 3.83, 44.63], [5.98, 1.84, 44.61], [0.01, 1.84, 44.63], [3.99, 3.83, 44.61], [5.98, 1.84, 42.47], [0.01, 1.84, 42.47], [3.99, 3.83, 42.47], [5.98, 3.83, 42.47], [0.01, 1.84, 40.35], [4.0, 3.83, 40.35], [5.99, 3.83, 40.35], [5.99, 1.84, 40.35], [4.0, 3.83, 38.23], [5.99, 3.83, 38.23], [5.99, 1.83, 38.23], [0.01, 1.83, 38.23], [6.0, 3.82, 36.1], [6.0, 1.83, 36.11], [0.02, 1.83, 36.1], [4.0, 3.82, 36.11], [5.99, 1.82, 33.95], [0.01, 1.83, 33.98], [4.01, 3.82, 33.95], [6.0, 3.81, 33.98], [4.03, 5.81, 31.82], [4.02, 3.81, 31.86], [6.01, 3.79, 31.88], [6.0, 1.81, 31.84], [5.98, 7.81, 48.93], [2.0, 1.84, 48.94], [3.99, 1.84, 48.93], [3.99, 7.81, 48.94], [2.0, 1.84, 46.78], [3.99, 1.84, 46.76], [3.99, 7.82, 46.78], [5.98, 7.82, 46.76], [3.99, 1.84, 44.63], [3.99, 7.82, 44.61], [5.98, 7.82, 44.63], [2.0, 1.84, 44.61], [3.99, 7.82, 42.47], [5.98, 7.82, 42.47], [2.0, 1.84, 42.47], [3.99, 1.84, 42.47], [5.99, 7.81, 40.35], [2.0, 1.84, 40.35], [4.0, 1.84, 40.35], [4.0, 7.81, 40.35], [2.01, 1.83, 38.23], [4.0, 1.83, 38.23], [4.0, 7.81, 38.23], [5.99, 7.81, 38.23], [4.01, 1.83, 36.09], [4.0, 7.8, 36.11], [6.0, 7.81, 36.09], [2.01, 1.83, 36.11], [4.01, 7.8, 33.96], [6.0, 7.8, 33.97], [2.02, 1.82, 33.98], [4.01, 1.83, 33.97], [2.03, 3.82, 31.88], [2.0, 1.84, 31.95], [4.0, 1.81, 31.81], [4.01, 7.8, 31.93]], "largest_force_eV_per_A": 0.075}, "notes_on_the_results": {"warnings": ["BaTe₃'s bare levels, and so the dipole, are those of its partly filled plane, and may be far from a real surface's. So may the line-up, where the crystals hardly bond.", "In the slab of NiO, the elements' potentials have shifted from the bulk's by amounts that differ by 0.25 eV, and their mean places its edges.", "The joined cell has next to no gap in r²SCAN, so the offsets depend on how the states there are filled."]}, "run_times": ["structure search with the learned potential PET-MAD and D3 (184 atoms): 624 s on 16 vCPUs (AMD EPYC).", "r²SCAN+rVV10 potentials and edges of a bulk crystal in our DFT code, 2 runs (4 to 8 atoms): 6 to 7 s each on 16 vCPUs (AMD EPYC).", "HSE06 band edges of a bulk crystal in our DFT code, 2 runs (4 to 8 atoms): 9 to 32 s each on 16 vCPUs (AMD EPYC, Intel Xeon).", "r²SCAN+rVV10 relaxation of a slab in our DFT code, 3 runs (40 to 184 atoms): 65 to 2,426 s each on 16 vCPUs (Intel Xeon).", "r²SCAN+rVV10 single point of a slab in our DFT code (184 atoms): 710 s on 60 vCPUs (Intel Xeon).", "r²SCAN+rVV10 single point of a slab in our DFT code, 2 runs (40 to 144 atoms): 73 to 276 s each on 16 vCPUs (Intel Xeon)."]}